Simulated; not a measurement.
{"subject": "Diffusion of the Al vacancy along the Σ3 (111)[1-10] symmetric tilt boundary of NiAl (CsCl type)", "series": ["Vacancies, alone or with a guest, diffusing along the Σ3 (111)[1-10] symmetric tilt boundary of NiAl (CsCl type), in which the moving element changes", "Diffusion of the Al vacancy along grain boundaries of NiAl (CsCl type), in which the boundary changes"], "method": "Plane-wave PAW r²SCAN, at a cutoff of 480 eV, with no spin–orbit coupling, zero-point energy, tunnelling or entropy. The periodic cell has 128 sites and one defect, 8.1 Å from its images. Its size is fixed, as are the atoms at its second boundary, 13.6 Å away. The perfect crystal's cell has 128 sites, and meshes that are about as dense. A learned potential proposed the defect's forms and the hops between them, some of several atoms at once, within about 4.5 Å of the boundary. An optimiser of ours then relaxed on r²SCAN's forces the forms that might be lowest, and the forms and saddles of the lowest routes, aiming at 0.03 eV/Å, on 6 k-points and with a Gaussian smearing of 0.25 eV. Those runs had no spin. Each relaxed hop was traced from end to end, in steps that move no atom by more than about 1 Å, so a short one may have no points but its ends and its top. No frequencies were calculated. Each energy is a single point on 35 k-points, with a search for lower electronic states, extrapolated from a smearing of 0.15 eV. There the program solves a few k-points and interpolates to the rest, and the search's trials take a coarser mesh. The other methods are such single points on r²SCAN's deciding structures, on 35 k-points, scaled to their own volume of NiAl: PBEsol (360 eV, lengths × 0.9993) and RPBE (360 eV, lengths × 1.0186). Lengths, charges and moments are r²SCAN's. A route is a chain of hops that carries the defect on without end, at least partly along the named direction, and its migration barrier is its highest point over that defect's lowest form. Either element could hop into the vacancy, making antisites near it (up to three in the search's starts), so the defect is any such group that lacks one Al atom, and it travels whole. Routes that need a second vacancy are left out. The clean boundary has the crystal's composition, and a strongly bound defect may mean that a real one doesn't. Each migration barrier counts from the lowest state in its own cell, so where the boundary binds the mover it can have a higher one than the crystal and still carry more.", "known_errors": "In random cases without a gap, a second search, twice as hard and on another potential, changed the easiest direction's value by 0.03 eV on average (2% of the mean value), and by over 0.1 eV in 4 of 32, and the other direction's by 0.02 eV on average (1% of the mean value), and by over 0.1 eV in 3 of 32. In tests, mostly of metals' grain boundaries, a new search in a cell of about twice the area changed the easiest direction's value by 0.15 eV on average (8% of the mean value), and by over 0.1 eV in 7 of 12, and the other direction's by 0.13 eV on average (6% of the mean value), and by over 0.1 eV in 3 of 11. One ordered boundary or interface at 0 K isn't a real one, which is more disordered and has many routes. ", "lab_check": "Too few measurements could be compared to pass or fail our migration barriers in conducting compounds. The mean error of r²SCAN was 1.56 eV for 3 loosely measured activation energies of guests in films of TiN (205% of their size, with all of ours too high). Such measurements disagree widely, and a film may have open gaps between its grains.", "clean_boundary": {"method": "r²SCAN", "crystal": "CsCl type", "sigma": 3, "disorientation_deg": 60.0, "energy_J_m2": 0.834, "excess_volume_A": 0.34, "roomiest_hole_radius_A": 1.94, "roomiest_hole_radius_in_the_bulk_A": 1.6, "repeat_in_coincidence_cells": 1, "found_by": "A search of 665 trials on interatomic potentials, ranked by the learned PET-MAD, varied the grains' slide, the boundary's number of atoms and its repeat, at the crystal's composition. r²SCAN relaxed the lowest candidates, and this is the lowest of those that ended soundly, or the simplest that ties with it."}, "in_the_perfect_crystal": [{"defect": "the Al vacancy", "searched": {"PET-MAD": {"starts": 131, "forms": 92, "paths": 48}, "r²SCAN": {"forms": 8, "paths": 1}}, "forms": [{"form": "A", "antisites": ["Ni on Al, 2.5 Å from the empty site"], "element_of_the_empty_site": "Ni", "emptiest_Ni_site_before_it_was_emptied": {"neighbours_A": {"Al": [2.48, 2.48, 2.48, 2.48, 2.48, 2.48, 2.48, 2.48], "Ni": [2.86, 2.86, 2.86, 2.86, 2.86, 2.86]}, "next_atom_beyond_those_A": 4.05, "Voronoi_volume_A3": 11.7}, "nearest_atom_to_that_site_now_A": 2.33, "over_the_lowest_form_eV": {"r²SCAN": 0.0}}, {"form": "B", "antisites": ["Ni on Al, 4.7 Å from the empty site"], "element_of_the_empty_site": "Ni", "emptiest_Ni_site_before_it_was_emptied": {"neighbours_A": {"Al": [2.48, 2.48, 2.48, 2.48, 2.48, 2.48, 2.48, 2.48], "Ni": [2.86, 2.86, 2.86, 2.86, 2.86, 2.86]}, "next_atom_beyond_those_A": 4.05, "Voronoi_volume_A3": 11.7}, "nearest_atom_to_that_site_now_A": 2.42, "over_the_lowest_form_eV": {"r²SCAN": 0.09}}, {"form": "C", "emptiest_Al_site_before_it_was_emptied": {"neighbours_A": {"Ni": [2.48, 2.48, 2.48, 2.48, 2.48, 2.48, 2.48, 2.48], "Al": [2.86, 2.86, 2.86, 2.86, 2.86, 2.86]}, "next_atom_beyond_those_A": 4.05, "Voronoi_volume_A3": 11.7}, "nearest_atom_to_that_site_now_A": 2.45, "over_the_lowest_form_eV": {"r²SCAN": 0.48}}, {"form": "D", "antisites": ["Al on Ni, 5.0 Å from the empty site", "Ni on Al, 2.5 Å from the empty site", "Ni on Al, 4.7 Å from the empty site"], "element_of_the_empty_site": "Ni", "emptiest_Ni_site_before_it_was_emptied": {"neighbours_A": {"Al": [2.48, 2.48, 2.48, 2.48, 2.48, 2.48, 2.48, 2.48], "Ni": [2.86, 2.86, 2.86, 2.86, 2.86, 2.86]}, "next_atom_beyond_those_A": 4.05, "Voronoi_volume_A3": 11.7}, "nearest_atom_to_that_site_now_A": 2.07, "over_the_lowest_form_eV": {"r²SCAN": 1.71}}, {"form": "E", "antisites": ["Al on Ni, 4.0 Å from the empty site", "Ni on Al, 2.5 Å from the empty site", "Ni on Al, 4.7 Å from the empty site"], "element_of_the_empty_site": "Ni", "emptiest_Ni_site_before_it_was_emptied": {"neighbours_A": {"Al": [2.48, 2.48, 2.48, 2.48, 2.48, 2.48, 2.48, 2.48], "Ni": [2.86, 2.86, 2.86, 2.86, 2.86, 2.86]}, "next_atom_beyond_those_A": 4.05, "Voronoi_volume_A3": 11.7}, "nearest_atom_to_that_site_now_A": 2.27, "over_the_lowest_form_eV": {"r²SCAN": 1.79}}, {"form": "F", "antisites": ["Al on Ni, 4.0 Å from the empty site", "Ni on Al, 2.5 Å from the empty site", "Ni on Al, 4.7 Å from the empty site"], "element_of_the_empty_site": "Ni", "emptiest_Ni_site_before_it_was_emptied": {"neighbours_A": {"Al": [2.48, 2.48, 2.48, 2.48, 2.48, 2.48, 2.48, 2.48], "Ni": [2.86, 2.86, 2.86, 2.86, 2.86, 2.86]}, "next_atom_beyond_those_A": 4.05, "Voronoi_volume_A3": 11.7}, "nearest_atom_to_that_site_now_A": 2.23, "over_the_lowest_form_eV": {"r²SCAN": 1.84}}, {"form": "G", "antisites": ["Al on Ni, 5.0 Å from the empty site", "Ni on Al, 4.7 Å from the empty site", "Ni on Al, 4.7 Å from the empty site"], "element_of_the_empty_site": "Ni", "emptiest_Ni_site_before_it_was_emptied": {"neighbours_A": {"Al": [2.48, 2.48, 2.48, 2.48, 2.48, 2.48, 2.48, 2.48], "Ni": [2.86, 2.86, 2.86, 2.86, 2.86, 2.86]}, "next_atom_beyond_those_A": 4.05, "Voronoi_volume_A3": 11.7}, "nearest_atom_to_that_site_now_A": 2.18, "over_the_lowest_form_eV": {"r²SCAN": 1.9}}, {"form": "H", "antisites": ["Al on Ni, 4.0 Å from the empty site", "Ni on Al, 4.7 Å from the empty site", "Ni on Al, 4.7 Å from the empty site"], "element_of_the_empty_site": "Ni", "emptiest_Ni_site_before_it_was_emptied": {"neighbours_A": {"Al": [2.48, 2.48, 2.48, 2.48, 2.48, 2.48, 2.48, 2.48], "Ni": [2.86, 2.86, 2.86, 2.86, 2.86, 2.86]}, "next_atom_beyond_those_A": 4.05, "Voronoi_volume_A3": 11.7}, "nearest_atom_to_that_site_now_A": 2.38, "over_the_lowest_form_eV": {"r²SCAN": 1.95}}], "main_hops": [{"hop": 1, "between_forms": ["C", "C"], "atoms_that_move_A": [["Al", 2.81]], "Al_at_the_top": {"neighbours_A": {"Ni": [2.29, 2.29, 2.29, 2.29]}, "next_atom_beyond_those_A": 3.16, "Voronoi_volume_A3": 15.6, "Bader_charge_e": 1.86}, "top_over_its_two_ends_eV": {"r²SCAN": [1.51, 1.51]}, "top_over_the_lowest_form_eV": {"r²SCAN": 1.99}}], "lowest_route_in_any_direction": {"hops_in_a_repeat": 1, "repeat_A": 2.86, "highest_hop": 1, "migration_barrier_eV": {"r²SCAN": 1.99, "PBEsol": 1.91, "RPBE": 1.65}}}], "at_the_boundary": [{"defect": "the Al vacancy", "searched": {"PET-MAD": {"starts": 686, "forms": 261, "paths": 437}, "r²SCAN": {"forms": 11, "paths": 1, "further_tops_looked_at": 2}}, "forms": [{"form": "A", "antisites": ["Ni on Al, 2.5 Å from the empty site"], "element_of_the_empty_site": "Ni", "emptiest_Ni_site_before_it_was_emptied": {"height_A": 4.29, "neighbours_A": {"Al": [2.46, 2.46, 2.46, 2.48, 2.48, 2.48, 2.49, 2.53], "Ni": [2.88, 2.88, 2.88, 2.9, 2.9, 2.9]}, "next_atom_beyond_those_A": 3.89, "Voronoi_volume_A3": 11.8}, "nearest_atom_to_that_site_now_A": 2.26, "over_the_lowest_form_eV": {"r²SCAN": 0.0}}, {"form": "B", "antisites": ["Ni on Al, 4.7 Å from the empty site"], "element_of_the_empty_site": "Ni", "emptiest_Ni_site_before_it_was_emptied": {"height_A": 4.29, "neighbours_A": {"Al": [2.46, 2.46, 2.46, 2.48, 2.48, 2.48, 2.49, 2.53], "Ni": [2.88, 2.88, 2.88, 2.9, 2.9, 2.9]}, "next_atom_beyond_those_A": 3.89, "Voronoi_volume_A3": 11.8}, "nearest_atom_to_that_site_now_A": 2.39, "over_the_lowest_form_eV": {"r²SCAN": 0.08}}, {"form": "C", "antisites": ["Ni on Al, 4.8 Å from the empty site"], "element_of_the_empty_site": "Ni", "emptiest_Ni_site_before_it_was_emptied": {"height_A": 4.29, "neighbours_A": {"Al": [2.46, 2.46, 2.46, 2.48, 2.48, 2.48, 2.49, 2.53], "Ni": [2.88, 2.88, 2.88, 2.9, 2.9, 2.9]}, "next_atom_beyond_those_A": 3.89, "Voronoi_volume_A3": 11.8}, "nearest_atom_to_that_site_now_A": 2.4, "over_the_lowest_form_eV": {"r²SCAN": 0.25}}, {"form": "D", "antisites": ["Ni on Al, 2.5 Å from the empty site"], "element_of_the_empty_site": "Ni", "emptiest_Ni_site_before_it_was_emptied": {"height_A": 4.29, "neighbours_A": {"Al": [2.46, 2.46, 2.46, 2.48, 2.48, 2.48, 2.49, 2.53], "Ni": [2.88, 2.88, 2.88, 2.9, 2.9, 2.9]}, "next_atom_beyond_those_A": 3.89, "Voronoi_volume_A3": 11.8}, "nearest_atom_to_that_site_now_A": 2.29, "over_the_lowest_form_eV": {"r²SCAN": 0.29}}, {"form": "E", "antisites": ["Ni on Al, 2.3 Å from the empty site"], "element_of_the_empty_site": "Ni", "emptiest_Ni_site_before_it_was_emptied": {"height_A": 1.18, "neighbours_A": {"Al": [2.34, 2.41, 2.41, 2.41, 2.62, 2.62, 2.62], "Ni": [2.36, 2.72, 2.72, 2.72]}, "next_atom_beyond_those_A": 3.76, "Voronoi_volume_A3": 11.8}, "nearest_atom_to_that_site_now_A": 2.07, "over_the_lowest_form_eV": {"r²SCAN": 0.35}}, {"form": "F", "antisites": ["Ni on Al, 4.7 Å from the empty site"], "element_of_the_empty_site": "Ni", "emptiest_Ni_site_before_it_was_emptied": {"height_A": 1.18, "neighbours_A": {"Al": [2.34, 2.41, 2.41, 2.41, 2.62, 2.62, 2.62], "Ni": [2.36, 2.72, 2.72, 2.72]}, "next_atom_beyond_those_A": 3.76, "Voronoi_volume_A3": 11.8}, "nearest_atom_to_that_site_now_A": 2.09, "over_the_lowest_form_eV": {"r²SCAN": 0.38}}, {"form": "G", "antisites": ["Ni on Al, 2.5 Å from the empty site"], "atoms_between_sites": ["Al", "Ni"], "element_of_the_empty_site": "Ni", "emptiest_Ni_site_before_it_was_emptied": {"height_A": 4.29, "neighbours_A": {"Al": [2.46, 2.46, 2.46, 2.48, 2.48, 2.48, 2.49, 2.53], "Ni": [2.88, 2.88, 2.88, 2.9, 2.9, 2.9]}, "next_atom_beyond_those_A": 3.89, "Voronoi_volume_A3": 11.8}, "nearest_atom_to_that_site_now_A": 2.28, "host_atoms_well_off_their_sites": 1, "over_the_lowest_form_eV": {"r²SCAN": 0.4}}, {"form": "H", "antisites": ["Ni on Al, 4.7 Å from the empty site"], "atoms_between_sites": ["Al", "Ni"], "element_of_the_empty_site": "Ni", "emptiest_Ni_site_before_it_was_emptied": {"height_A": 4.29, "neighbours_A": {"Al": [2.46, 2.46, 2.46, 2.48, 2.48, 2.48, 2.49, 2.53], "Ni": [2.88, 2.88, 2.88, 2.9, 2.9, 2.9]}, "next_atom_beyond_those_A": 3.89, "Voronoi_volume_A3": 11.8}, "nearest_atom_to_that_site_now_A": 2.3, "host_atoms_well_off_their_sites": 1, "over_the_lowest_form_eV": {"r²SCAN": 0.41}}, {"form": "I", "emptiest_Al_site_before_it_was_emptied": {"height_A": 3.52, "neighbours_A": {"Ni": [2.34, 2.45, 2.46, 2.46, 2.46, 2.52, 2.52, 2.52], "Al": [2.83, 2.83, 2.83, 2.93, 2.93, 2.93]}, "next_atom_beyond_those_A": 4.01, "Voronoi_volume_A3": 11.6}, "nearest_atom_to_that_site_now_A": 2.14, "over_the_lowest_form_eV": {"r²SCAN": 0.53}}, {"form": "J", "emptiest_Al_site_before_it_was_emptied": {"height_A": 1.76, "neighbours_A": {"Ni": [2.41, 2.41, 2.41, 2.48, 2.48, 2.48, 2.53], "Al": [2.93, 2.93, 2.93, 2.93, 2.93, 2.93]}, "next_atom_beyond_those_A": 3.52, "Voronoi_volume_A3": 12.8}, "nearest_atom_to_that_site_now_A": 2.36, "over_the_lowest_form_eV": {"r²SCAN": 0.68}}, {"form": "K", "emptiest_Al_site_before_it_was_emptied": {"height_A": 0.0, "neighbours_A": {"Ni": [2.58, 2.58, 2.62, 2.62, 2.62, 2.62, 2.62, 2.62], "Al": [2.93, 2.93, 2.93, 2.93, 2.93, 2.93]}, "next_atom_beyond_those_A": 4.05, "Voronoi_volume_A3": 14.0}, "nearest_atom_to_that_site_now_A": 2.62, "over_the_lowest_form_eV": {"r²SCAN": 1.2}}], "main_hops": [{"hop": 1, "between_forms": ["J", "K"], "atoms_that_move_A": [["Al", 2.83]], "Al_at_the_top": {"height_A": 0.63, "neighbours_A": {"Ni": [2.31, 2.31, 2.49, 2.65, 2.65, 2.99], "Al": [2.68, 2.9, 2.91]}, "next_atom_beyond_those_A": 3.43, "Voronoi_volume_A3": 16.2, "Bader_charge_e": 1.68}, "top_over_its_two_ends_eV": {"r²SCAN": [1.01, 0.49]}, "top_over_the_lowest_form_eV": {"r²SCAN": 1.69}}], "lowest_route_along_[1-10]": {"hops_in_a_repeat": 2, "repeat_A": {"[1-10]": 2.02, "[11-2]": 3.51}, "highest_hop": 1, "migration_barrier_eV": {"r²SCAN": 1.69, "PBEsol": 1.76, "RPBE": 1.46}}, "lowest_route_along_[11-2]": {"hops_in_a_repeat": 2, "repeat_A": {"[1-10]": 2.02, "[11-2]": 3.51}, "highest_hop": 1, "migration_barrier_eV": {"r²SCAN": 1.69, "PBEsol": 1.76, "RPBE": 1.46}}}], "result": {"in the perfect crystal": {"migration_barrier_eV": {"r²SCAN": 1.99, "PBEsol": 1.91, "RPBE": 1.65}}, "along [1-10]": {"migration_barrier_eV": {"r²SCAN": 1.69, "PBEsol": 1.76, "RPBE": 1.46}}, "along [11-2]": {"migration_barrier_eV": {"r²SCAN": 1.69, "PBEsol": 1.76, "RPBE": 1.46}}, "segregation_energy_eV_negative_if_bound": {"r²SCAN": -0.21, "PBEsol": -0.19, "RPBE": -0.17}, "easiest_top_over_the_lowest_state_in_the_perfect_crystal_eV": {"r²SCAN": 1.48, "PBEsol": 1.57, "RPBE": 1.29}, "easiest_direction_less_the_perfect_crystal_eV": {"r²SCAN": -0.3, "PBEsol": -0.15, "RPBE": -0.19}, "agreement": "The methods agree on the sign. In r²SCAN, PBEsol and RPBE the migration barrier is lower along the boundary. They span 0.15 eV, or 50% of the largest.", "with_the_segregation_energy_counted": {"about": "That difference plus the segregation energy is the change in the activation energy of the flux that this defect carries, while it's dilute and in equilibrium with the perfect crystal. A strongly bound one soon fills its sites, and then gains less. Another defect may carry more.", "easiest_direction_less_the_perfect_crystal_eV": {"r²SCAN": -0.51, "PBEsol": -0.33, "RPBE": -0.36}, "agreement": "The methods agree on the sign. In r²SCAN, PBEsol and RPBE that flux has a lower activation energy along the boundary. They span 0.18 eV, or 35% of the largest."}, "log10_rates": {"about": "The common logarithm of (kT/h) exp(−E/kT), per second, with that migration barrier as E. The prefactor is assumed, and entropies and correlation are left out, so it may be off by a few powers of ten. It's for a defect that is already there.", "at_100_C": {"easiest direction": {"r²SCAN": -9.9, "PBEsol": -10.9, "RPBE": -6.8, "spread": 4.1}, "perfect crystal": {"r²SCAN": -14.0, "PBEsol": -12.9, "RPBE": -9.4, "spread": 4.6}}, "at_400_C": {"easiest direction": {"r²SCAN": 0.5, "PBEsol": -0.0, "RPBE": 2.2, "spread": 2.2}, "perfect crystal": {"r²SCAN": -1.8, "PBEsol": -1.2, "RPBE": 0.8, "spread": 2.6}}}}, "structures": {"of": "the Al vacancy, at the boundary, relaxed in r²SCAN", "cell_A": [[8.0999, 0.0, 0.0], [4.05, 7.0148, 0.0], [0.0, 0.0, 27.1272]], "boundary_at_z_A": 13.56, "symbols": "Ni Ni Ni Ni Ni Ni Ni Ni Al Al Al Al Al Al Al Al Al Al Al Al Ni Ni Ni Ni Ni Ni Ni Ni Ni Ni Ni Ni Ni Ni Ni Ni Ni Ni Ni Ni Ni Ni Ni Ni Ni Ni Ni Ni Ni Ni Ni Ni Ni Ni Ni Ni Ni Ni Ni Ni Ni Ni Ni Ni Ni Ni Ni Ni Ni Ni Ni Ni Ni Ni Ni Ni Al Al Al Al Al Al Al Al Al Al Al Al Al Al Al Al Al Al Al Al Al Al Al Al Al Al Al Al Al Al Al Al Al Al Al Al Al Al Al Al Al Al Al Al Al Al Al Al Al Al Al", "lowest_form_A": [[5.06, 2.92, 1.18], [5.06, 2.92, 25.95], [7.09, 6.43, 1.18], [7.09, 6.43, 25.95], [9.11, 2.92, 1.18], [9.11, 2.92, 25.95], [11.14, 6.43, 1.18], [11.14, 6.43, 25.95], [1.01, 0.58, 0.0], [3.04, 1.75, 1.76], [3.04, 1.75, 25.37], [3.04, 4.09, 0.0], [5.06, 5.26, 1.76], [5.06, 5.26, 25.37], [5.06, 0.58, 0.0], [7.09, 1.75, 1.76], [7.09, 1.75, 25.37], [7.09, 4.09, 0.0], [9.11, 5.26, 1.76], [9.11, 5.26, 25.37], [1.01, 0.59, 2.59], [3.04, 1.76, 4.28], [5.08, 2.92, 5.98], [1.04, 0.57, 7.49], [3.06, 1.76, 9.28], [5.05, 2.93, 10.98], [1.02, 0.59, 12.31], [1.02, 0.58, 14.7], [5.07, 2.92, 16.13], [3.04, 1.75, 17.84], [1.02, 0.58, 19.52], [5.07, 2.92, 21.14], [3.04, 1.75, 22.83], [1.01, 0.58, 24.54], [3.04, 4.09, 2.58], [5.07, 5.26, 4.29], [7.1, 6.43, 6.0], [3.03, 4.1, 7.62], [5.07, 5.24, 9.28], [7.08, 6.44, 10.96], [3.05, 4.09, 12.39], [3.05, 4.09, 14.74], [7.1, 6.43, 16.12], [5.07, 5.26, 17.84], [3.04, 4.09, 19.53], [7.09, 6.43, 21.14], [5.07, 5.26, 22.83], [3.04, 4.09, 24.54], [5.06, 0.58, 2.58], [7.09, 1.76, 4.29], [9.1, 2.92, 6.01], [5.05, 0.56, 7.59], [0.93, 0.63, 9.95], [9.16, 2.96, 11.0], [5.11, 0.62, 12.34], [5.07, 0.58, 14.71], [9.12, 2.92, 16.13], [7.09, 1.76, 17.83], [5.07, 0.59, 19.52], [9.12, 2.92, 21.14], [7.09, 1.76, 22.83], [5.06, 0.58, 24.54], [7.09, 4.09, 2.58], [9.11, 5.26, 4.3], [11.14, 6.45, 6.01], [7.1, 4.12, 7.59], [9.12, 5.26, 9.25], [11.13, 6.38, 11.0], [7.09, 4.04, 12.34], [7.1, 4.1, 14.71], [11.15, 6.44, 16.13], [9.12, 5.26, 17.84], [7.09, 4.09, 19.52], [11.14, 6.43, 21.14], [9.12, 5.26, 22.83], [7.09, 4.09, 24.54], [5.06, 2.93, 3.53], [1.01, 0.59, 5.1], [3.04, 1.77, 6.78], [5.1, 2.9, 8.46], [3.04, 1.75, 11.78], [5.08, 2.92, 13.54], [3.04, 1.76, 15.31], [1.02, 0.59, 17.06], [5.07, 2.92, 18.66], [3.04, 1.75, 20.34], [1.01, 0.58, 22.0], [5.07, 2.92, 23.6], [7.09, 6.43, 3.53], [3.04, 4.09, 5.13], [5.05, 5.25, 6.78], [7.03, 6.46, 8.48], [3.04, 4.09, 10.04], [5.07, 5.27, 11.78], [7.09, 6.43, 13.53], [5.07, 5.26, 15.31], [3.04, 4.09, 17.08], [7.09, 6.43, 18.66], [5.07, 5.26, 20.34], [3.04, 4.09, 22.01], [7.09, 6.43, 23.6], [9.12, 2.93, 3.54], [5.06, 0.58, 5.12], [7.08, 1.76, 6.82], [9.06, 2.81, 8.52], [5.09, 0.59, 10.01], [7.15, 1.72, 11.53], [9.11, 2.91, 13.54], [7.1, 1.76, 15.29], [5.07, 0.59, 17.06], [9.12, 2.92, 18.66], [7.09, 1.75, 20.33], [5.07, 0.59, 22.0], [9.11, 2.92, 23.6], [11.14, 6.43, 3.54], [7.09, 4.09, 5.12], [9.13, 5.26, 6.79], [11.21, 6.54, 8.52], [7.1, 4.07, 10.01], [9.1, 5.27, 11.81], [11.15, 6.45, 13.54], [9.12, 5.26, 15.3], [7.09, 4.09, 17.06], [11.14, 6.43, 18.66], [9.12, 5.26, 20.33], [7.09, 4.09, 22.0], [11.14, 6.43, 23.6]], "top_of_the_easiest_route_A": [[5.06, 2.92, 1.18], [5.06, 2.92, 25.95], [7.09, 6.43, 1.18], [7.09, 6.43, 25.95], [9.11, 2.92, 1.18], [9.11, 2.92, 25.95], [11.14, 6.43, 1.18], [11.14, 6.43, 25.95], [1.01, 0.58, 0.0], [3.04, 1.75, 1.76], [3.04, 1.75, 25.37], [3.04, 4.09, 0.0], [5.06, 5.26, 1.76], [5.06, 5.26, 25.37], [5.06, 0.58, 0.0], [7.09, 1.75, 1.76], [7.09, 1.75, 25.37], [7.09, 4.09, 0.0], [9.11, 5.26, 1.76], [9.11, 5.26, 25.37], [1.01, 0.58, 2.58], [3.04, 1.76, 4.29], [5.08, 2.93, 5.98], [1.03, 0.59, 7.59], [3.06, 1.76, 9.31], [5.09, 2.94, 10.96], [1.23, 0.71, 12.36], [1.0, 0.58, 14.73], [5.07, 2.93, 16.18], [3.03, 1.75, 17.91], [1.01, 0.58, 19.53], [5.06, 2.92, 21.15], [3.04, 1.75, 22.84], [1.01, 0.58, 24.54], [3.04, 4.09, 2.58], [5.07, 5.27, 4.29], [7.1, 6.44, 5.98], [3.04, 4.1, 7.59], [5.08, 5.28, 9.29], [7.12, 6.48, 10.95], [3.01, 4.27, 12.34], [3.05, 4.01, 14.7], [7.08, 6.4, 16.17], [5.06, 5.26, 17.83], [3.03, 4.09, 19.52], [7.08, 6.42, 21.15], [5.06, 5.26, 22.83], [3.04, 4.09, 24.54], [5.06, 0.59, 2.58], [7.1, 1.76, 4.29], [9.13, 2.92, 5.98], [5.07, 0.59, 7.59], [7.11, 1.76, 9.3], [9.17, 2.93, 10.95], [5.2, 0.47, 12.34], [5.0, 0.63, 14.7], [9.09, 2.93, 16.17], [7.08, 1.76, 17.83], [5.06, 0.58, 19.52], [9.1, 2.92, 21.15], [7.08, 1.75, 22.84], [5.06, 0.58, 24.54], [7.09, 4.09, 2.59], [9.12, 5.27, 4.29], [11.15, 6.44, 5.97], [7.1, 4.1, 7.61], [9.12, 5.26, 9.24], [11.18, 6.46, 10.93], [7.14, 4.13, 12.4], [7.17, 4.14, 14.75], [11.15, 6.44, 16.11], [9.11, 5.26, 17.82], [7.08, 4.09, 19.55], [11.13, 6.43, 21.14], [9.11, 5.26, 22.83], [7.09, 4.09, 24.54], [5.07, 2.93, 3.53], [1.02, 0.59, 5.12], [3.05, 1.76, 6.8], [5.08, 2.93, 8.46], [1.04, 0.6, 10.05], [3.77, 2.17, 12.93], [3.0, 1.73, 15.47], [1.0, 0.58, 17.07], [5.06, 2.92, 18.68], [3.03, 1.75, 20.36], [1.01, 0.58, 22.01], [5.06, 2.92, 23.6], [7.09, 6.44, 3.52], [3.05, 4.1, 5.12], [5.07, 5.27, 6.79], [7.1, 6.45, 8.45], [3.07, 4.09, 10.04], [5.11, 5.29, 11.85], [7.12, 6.44, 13.56], [5.07, 5.22, 15.25], [3.04, 4.09, 17.06], [7.08, 6.42, 18.68], [5.05, 5.26, 20.34], [3.04, 4.09, 22.01], [7.09, 6.43, 23.6], [9.12, 2.93, 3.52], [5.07, 0.59, 5.12], [7.1, 1.76, 6.79], [9.13, 2.93, 8.45], [5.08, 0.62, 10.04], [7.13, 1.78, 11.85], [9.14, 2.95, 13.56], [7.05, 1.78, 15.25], [5.06, 0.58, 17.06], [9.1, 2.92, 18.68], [7.08, 1.75, 20.34], [5.06, 0.58, 22.01], [9.11, 2.92, 23.6], [11.14, 6.43, 3.52], [7.1, 4.1, 5.12], [9.12, 5.27, 6.77], [11.16, 6.44, 8.44], [7.1, 4.1, 10.06], [9.1, 5.25, 11.72], [11.18, 6.46, 13.55], [9.15, 5.29, 15.29], [7.08, 4.09, 17.09], [11.13, 6.43, 18.66], [9.11, 5.26, 20.33], [7.08, 4.09, 22.01], [11.14, 6.43, 23.6]]}, "run_times": ["search for forms and paths on the learned potential PET-MAD (127 atoms): 3,491 s on 16 vCPUs (AMD EPYC).", "r²SCAN relaxations of forms, paths and saddles in the DFT code, 13 runs (127 atoms): 129 to 419 s each on 8 vCPUs (AMD EPYC).", "search for forms and paths on the learned potential PET-MAD, 6 runs (127 atoms): 5 to 911 s each on 8 vCPUs (AMD EPYC, Intel Xeon).", "r²SCAN single point, with a search for lower electronic states, in the DFT code, 23 runs (127 to 128 atoms): 31 to 71 s each on one H200.", "PBEsol stresses of the perfect crystal, for its lattice, in the DFT code (2 atoms): 5 s on 16 vCPUs (AMD EPYC).", "PBEsol single point, with a search for lower electronic states, in the DFT code, 6 runs (127 to 128 atoms): 16 to 24 s each on one H200.", "RPBE stresses of the perfect crystal, for its lattice, in the DFT code (2 atoms): 7 s on 16 vCPUs (AMD EPYC).", "RPBE single point, with a search for lower electronic states, in the DFT code, 5 runs (127 to 128 atoms): 18 to 21 s each on one H200.", "RPBE single point, with a search for lower electronic states, in the DFT code (128 atoms): 18 s on one H100."]}